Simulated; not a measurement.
{"formula": "RaLuAgS3", "space_group": "C2/m", "property": "orbital make-up of the electronic states", "method": {"name": "r²SCAN, with Löwdin's projections of the states", "program": "our DFT code", "known_error": "In our tests on 61 crystals, our DFT code and VASP agreed within 0.05 eV on a centre and 1 point on a share nine times in ten, but another choice of orbitals often changes a share by 10 to 60% of itself, and typically moves a centre by 0.1 eV, or by 0.3 for an early metal's d and 0.7 for a metal's p."}, "notes": ["Our DFT code projects the states on free atoms' orbitals, made orthogonal by Löwdin's method, and our own script averages over energy, so counts and shares are approximate.", "A shell's centre is the mean energy of the middle 80% of its filled states, over all its element's atoms, and its marks are the means around their 10% and 90% points. Its count includes its share of the bonds, so a formally empty shell has one too.", "Energies are from the valence-band top, and states are counted down to −12 eV, or −17 for Lu 5d and S 3p. A shell may have gaps between its marks, so its centre is a mean and needn't be a level. Weight in a distant band can pull a mark far out, and the centre too.", "The shares of the highest filled and the lowest empty state are means over any states that are degenerate with them. Those within 0.3 eV can differ, since a flatter band nearby can outweigh that state.", "The rest of the states lies in shells that aren't named, such as most elements' outer s, or in no orbital, as between the atoms. Most metals' empty p shells aren't projected on, so their neighbours' counts and shares take in part of that weight.", "The empty d shell of Ra is projected on for the shares, and not for the counts.", "The d shells of Ra and Lu are wide enough to take in part of the neighbours' states, so their weight in the filled states can be too high.", "r²SCAN puts Lu's filled 4f levels too high, so their centre is too shallow.", "These states are calculated without spin–orbit coupling, which would split Lu 4f.", "The remaining notes are on the crystal's structure and ground state.", "Nearly all the compounds of Ra from which the hull is built are copies of like elements' compounds, so a missing competing phase is likelier than usual.", "r²SCAN puts Cu's and Ag's filled d levels too high, so such a compound's gap is typically 0.6 to 1.1 eV too narrow, and can close."], "structure": {"cell": {"a": 17.516, "b": 4.043, "c": 8.668, "beta": 102.3}, "sites": [["Ag", "4i", 0.0166, 0, 0.7096], ["Ra", "4i", 0.3623, 0, 0.9299], ["Lu", "4i", 0.3369, 0, 0.424], ["S", "2a", 0, 0, 0], ["S", "2d", 0, 0.5, 0.5], ["S", "4i", 0.1734, 0, 0.7877], ["S", "4i", 0.1765, 0, 0.3752]], "relaxed_in": "r²SCAN", "starting_structure": "a guess, made by putting other elements into another crystal's structure, with its cell estimated from like compounds, by learned potentials and a fit to DFT's volumes"}, "values": {"filled_shells": {"Ag 4d": {"electrons_per_atom": 9.9, "centre_eV": -3.26, "lower_mark_eV": -4.3, "upper_mark_eV": -1.5}, "Lu 5d": {"electrons_per_atom": 1.8, "centre_eV": null, "lower_mark_eV": null, "upper_mark_eV": -1.8}, "Lu 4f": {"electrons_per_atom": 14.0, "centre_eV": -4.73, "lower_mark_eV": -4.8, "upper_mark_eV": -4.7}, "S 3p": {"electrons_per_atom": 5.0, "centre_eV": -2.56, "lower_mark_eV": -4.3, "upper_mark_eV": -1.0}}, "shares_within_0.3_eV_of_the_valence_band_top_percent": {"S 3p": 64, "Ag 4d": 28, "Lu 5d": 3, "Ra 6d": 2, "the rest": 3}, "shares_within_0.3_eV_of_the_conduction_band_bottom_percent": {"Ra 6d": 42, "Lu 5d": 35, "S 3p": 6, "Ag 4d": 1, "the rest": 17}, "shares_of_the_highest_filled_state_percent": {"S 3p": 66, "Ag 4d": 28, "Lu 5d": 3, "Ra 6d": 2, "the rest": 1}, "shares_of_the_lowest_empty_state_percent": {"Ra 6d": 48, "Lu 5d": 40, "S 3p": 3, "Ag 4d": 1, "the rest": 8}}, "ground_state": {"method": "r²SCAN", "program": "our DFT code", "energy_above_hull_meV_per_atom": 25, "magnetic_order": "none"}, "notes_on_the_results": {"notes": ["Part of Lu 5d lies far down, among the s bands, which pull its lower mark down to −12.5 eV, and can pull its centre too, which comes out at −4.42 eV, so neither is given as a value."]}, "run_times": {"this_property": ["Our DFT code, r²SCAN single point with density of states, 2 runs (12 atoms, 147 k-points, 1,372-point k-mesh for the density of states): 37 s to 2.2 min each on 16 vCPUs.", "Of these, the runs added for the analysis of the shells (methods run: r²SCAN) used 35 vCPU-minutes.", "Of these, the runs added for the analysis of the band edges (methods run: r²SCAN) used 9.9 vCPU-minutes.", "A calculation may also rest on runs that weren't added for it."]}}